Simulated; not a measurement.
{"formula": "Ag3IrBr8", "space_group": "R-3m", "property": "Bader charges", "method": {"name": "r²SCAN+rVV10, with Bader's analysis of the density", "program": "our DFT code", "known_error": "In our tests on over 100 crystals, our DFT code's and VASP's mean charges of an element differed by 0.01 e in the median, and by about 0.3 e at most, in perchlorates, where our DFT code's match a calculation with all the electrons."}, "notes": ["A Bader charge is not an oxidation state: in a salt it's usually smaller, and in an alloy it also counts how the atoms share the space.", "Our own script averages the atoms' charges, and gives any maximum of the density on a bond between two like atoms of a non-metal or metalloid to those atoms.", "Electrons between the atoms, as in an electride, count as an atom's unless the density has a maximum there.", "The values leave out spin–orbit coupling."], "caution": "The crystal's structure or ground state is in some doubt; see the notes after the results.", "values": {"mean_charges_e": {"Ag": 0.58, "Ir": 0.79, "Br": -0.32}, "mean_basin_volumes_Å3": {"Ag": 19.1, "Ir": 15.8, "Br": 30.5}}, "structure": {"cell": {"a": 7.986, "c": 17.425}, "sites": [["Ag", "9d", 0.5, 0, 0.5], ["Ir", "3b", 0, 0, 0.5], ["Br", "6c", 0, 0, 0.2424], ["Br", "18h", 0.1451, 0.8549, 0.5834]], "relaxed_in": "r²SCAN+rVV10", "starting_structure": "a guess, made by putting other elements into another crystal's structure, and relaxing or resizing it with learned potentials"}, "ground_state": {"method": "r²SCAN+rVV10", "program": "our DFT code", "energy_above_hull_meV_per_atom": 1, "magnetic_order": "none"}, "notes_on_the_results": {"notes": ["The remaining notes are on the crystal's structure and ground state.", "In our runs, under 1% of the halogen-rich crystals that began from a measured structure were metals without moments. So the real crystal may distort, split its valences or take moments, and have a gap, though HSE06 seldom opened one in such a metal's own structure."]}, "run_times": {"this_property": ["Our DFT code, r²SCAN+rVV10 single point with Bader charges (12 atoms, 7×7×7 k-mesh): 17 s on 16 vCPUs (Intel Xeon)."]}}